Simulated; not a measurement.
{"film": "amorphous In–Ga–Zn oxide (In:Ga:Zn = 1:4:1)", "defect": "one Cl in place of an O", "series": "Cl atoms in place of O in amorphous In–Ga–Zn oxide (In:Ga:Zn = 1:4:1), from site to site", "method": "Plane-wave PAW DFT in our DFT code, at the one k-point (¼, ¼, ¼) and at the film's own fixed lattice. r²SCAN found the structures, with the middle of a smooth cutoff at 330 eV in the searches and then at 540 eV. HSE06, DD-PBE0 and HISS are single points at those structures, at 510 eV. DD-PBE0 has 1/ε∞ = 0.294 of exact exchange, by the film's calculated ε∞, and HISS is a double range-separated hybrid. An even number of electrons was relaxed without spin, and then tested for a lower magnetic state in r²SCAN, but not in the hybrids. \"HSE06, relaxed\" is no single point, but has each structure converged again in HSE06. At each charge DFT relaxed starting structures about the site. Where a first round of those gave a form of the wanted sort, with an even number of electrons, a learned potential proposed more. The lowest form of that sort was taken, which needn't be the lowest in the cell. Where hops were searched, it then settled, step by step, into any lower minimum that it reaches with its charge kept, either over less than 0.2 eV or, if that minimum is no hop away, by a way no higher than its lowest hop. The film wasn't annealed about it. At +1 it's the ion Cl⁻ at the chosen O's site, or within 2.5 Å of it. At −1, r²SCAN searched for a form that traps two further electrons on metals, of which one lies within 4.2 Å of that site or of the ion. Where there is none, or the level (+1/−1) lies over the conduction edge, it's a shallow donor as far as this search shows, and any such trap is at most metastable. Its starts had the ion at or beside its site, so that form and level are for an ion that has had no time to diffuse away. Parting into a neutral vacancy and a distant ion is often lower, and is estimated apart, where both were calculated. That adds the vacancy's formation energy to that of the added ion that is its cell's lowest in r²SCAN, with no interaction or barrier. Charge 0 wasn't searched, since all three traps of one electron that we tested gave it to the band in a larger cell. A hop moves the defect by over 1.5 Å, or changes which anions are bonded to each other. It keeps its charge all the way, and in r²SCAN has a barrier back of at least 0.15 eV. Ways on which the charge leaves for a band weren't aimed at, and don't count. A move of under 2.5 Å counts only if the ion both loses a metal and gains one. Changing places with an O was hardly searched. A hop may only cross the void that it's in, and leaving that can take several times as much, so the lowest doesn't show how mobile it is. Its hops were aimed at places between the film's atoms. Most leave its own site vacant, though an O may move in. Those by way of a second vacancy, which may be far lower, weren't searched. A hop's barrier is r²SCAN's highest saddle over the start, with no zero-point energy or correction for images. Where it has several, those within 0.1 eV of that one were tested too, and some lower ones, as where its prefactor is large. Its rate adds the waiting time over any of them that lengthens the wait by a quarter or more in some method. An untested one may still be the slowest. A rate is along that one way, and counts no time in any minimum but the start. A hop's end may fall further. A single hop may be undone, so these aren't the activation energies of diffusion. Climbing-image nudged elastic bands (NEBs) ran towards the likeliest neighbouring minima. A saddle was sought at each hump, and any that converged was relaxed down both sides, until saddles, or NEBs with no hump, joined the two ends, or a few rounds had run. The lowest hops found are given, with each sort of end in turn. Rates are from harmonic transition-state theory with quantum modes and no thermal expansion, times Skodje and Truhlar's tunnelling factor for a parabolic barrier. A prefactor is one saddle's rate divided by exp(−barrier/kT), so it includes the zero-point energy, which the barrier leaves out. Every method's rate has r²SCAN's prefactor, in which any other mode within 15 cm⁻¹ of zero counts as 15. The modes are the whole cell's, at the lower cutoff. Structures and charges are r²SCAN's. A way that was still unjoined after a few rounds of NEBs was dropped, unless those put it under every joined hop, in which case more were run. In, Ga and Zn count as bonded to O, F or N within 2.65, 2.35 and 2.5 Å, and to Cl within 0.35 more. Two anions are bonded within 2.1 Å, or 2.3 with Cl. A metal's count of O leaves out an added O₂. Its bond to O is broken or made if it passes that length by 0.15 Å on both sides.", "film's_making": "The film is modelled by 8 cubic, periodic and stoichiometric cells of 174 atoms, with no surface and no hydrogen of their own. A learned potential cooled each from a melt, at 10 K/ps from 1,900 to 700 K, at no pressure. r²SCAN relaxed the cells to zero pressure, though a cube keeps a shear stress of about 1 GPa, and aged them: it put a vacancy (neutral, and +2) or a proton at each O, or a hydride beside each metal atom, relaxed, undid that and relaxed again, and kept any form that was over 0.04 eV lower with no O–O or metal–metal bond. A wider search can still find lower ones. A sputtered or ALD film isn't made so, and its structure may differ.", "known_errors": "At 14 sites of seven such defects in two compositions, r²SCAN's search was repeated with about twice the starts and paths. Two, of F and Cl in an O's place, found lower starts and hadn't ended. Of the others' 14 lowest barriers, eight stayed within 0.05 eV, and six fell, by 3 to 23%, so a lower hop is often missed. Converged again in cells four times as large, in r²SCAN at the lower cutoff, 13 barriers moved by 0.06 eV (root mean square; 4% of their mean), and one of them by about 20%. Another, which moves 26 atoms, didn't converge there. At the same structures, 94 r²SCAN barriers, none of them O₂'s, differed in VASP by 0.05 eV (root mean square; 4% of their mean), and the oxide ion's by 9%. Against the RPA at the same structures, 131 barriers of F, Cl, N₂ and the oxide ion differed by 8% in r²SCAN, 4% in HSE06, 5% in DD-PBE0 and 14% in HISS (root mean squares, over their mean of 1.3 eV). These defects' prefactors weren't tested, and nor was the harmonic approximation.", "lab_check": "We know of no measured barrier or rate that is surely this defect's, so these values are unchecked.", "cell": {"atoms": "In12 Ga48 Zn12 O102", "side_Å": 12.82, "film's_density_g/cm³": 5.53}, "site": "cell 2, site 164 (Ga3), an O that was chosen at random, apart from its cell's others", "charges": [{"charge": "+1", "start": {"it_is": "a chloride ion", "its_anions": [{"atom": "Cl", "its_metals_(and_how_many_O_each_has)": "Ga at 2.19 Å (3 O), Ga at 2.58 Å (5 O), Zn at 2.67 Å (4 O)", "Bader_charge_e": -0.64}]}, "search": "18 relaxations at neighbouring places, 10 NEBs and 11 saddles, some of which may be the same", "hops": [{"hop": "Cl moves to another place", "its_move_Å": 3.17, "its_metals": {"kept": "Ga", "lost": "GaZn", "gained": "Ga"}, "from_its_site_at_the_start_and_the_end_Å": [0.6, 3.2], "an_O_ends_within_1_Å_of_where_it_was": false, "saddles_on_the_way": 1, "film's_change": {"furthest_move": "Cl by 3.17 Å", "move_over_0.5_Å": "1 Cl and 4 O", "bonds_broken": "2 Ga–O", "bonds_made": "1 In–O and 3 Ga–O"}, "saddle": {"its_unstable_mode_moves_most": "Cl", "its_anions": [{"atom": "Cl", "its_metals_(and_how_many_O_each_has)": "Ga at 2.22 Å (4 O), Zn at 2.44 Å (4 O), Ga at 2.62 Å (4 O)", "Bader_charge_e": -0.65}], "atoms_within_3.5_Å_of_the_moving_Cl_xyz": "Cl 0.00 0.00 0.00; Ga 1.03 -1.90 0.52; Zn 1.36 1.15 -1.66; Ga -1.48 2.16 -0.07; O -0.53 1.99 -1.64; O -0.66 -2.61 0.95; O 2.50 -0.96 1.05; O -2.43 1.31 1.23; O 1.59 -2.76 -1.01; O 3.11 0.05 -1.26; Ga -2.50 -2.05 1.03; O -0.49 3.23 1.06", "imaginary_wavenumber_cm⁻¹": 90}, "end": {"it_is": "a chloride ion", "its_anions": [{"atom": "Cl", "its_metals_(and_how_many_O_each_has)": "Ga at 2.31 Å (4 O), Ga at 2.63 Å (4 O)", "Bader_charge_e": -0.64}]}, "end_over_the_start_eV": {"r²SCAN": -0.25, "HSE06": -0.35, "DD-PBE0": -0.39, "HISS": -0.51, "HSE06, relaxed": -0.35}, "barrier_eV": {"r²SCAN": 1.75, "HSE06": 1.69, "DD-PBE0": 1.63, "HISS": 1.59, "HSE06, relaxed": 1.7}, "barrier's_range_across_methods": {"eV": 0.15, "percent_of_their_mean": 9}, "zero-point_change_eV": 0.07, "rates": {"100 °C": {"prefactor_THz": 0.38, "log10_of_the_rate_per_second": {"r²SCAN": -12.0, "HSE06": -11.2, "DD-PBE0": -10.5, "HISS": -9.9, "HSE06, relaxed": -11.3}, "range_in_decades": 2.1}, "250 °C": {"prefactor_THz": 0.58, "log10_of_the_rate_per_second": {"r²SCAN": -5.0, "HSE06": -4.5, "DD-PBE0": -4.0, "HISS": -3.6, "HSE06, relaxed": -4.6}, "range_in_decades": 1.5}, "400 °C": {"prefactor_THz": 0.7, "log10_of_the_rate_per_second": {"r²SCAN": -1.2, "HSE06": -0.8, "DD-PBE0": -0.4, "HISS": -0.1, "HSE06, relaxed": -0.9}, "range_in_decades": 1.1}}}], "notes": ["r²SCAN's search also met a minimum 0.29 eV under the start, with the defect 2.6 Å away and 4 of the atoms moved by over 0.5 Å."]}], "note_on_the_runs": "A run of rough relaxations has up to four, with the time of all and the steps of the longest.", "run_times": ["rough r²SCAN relaxations of a search, in our DFT code, 5 runs (174 atoms): 602 to 1,312 s each on 4 vCPUs (AMD EPYC 9755).", "rough r²SCAN bands, with their saddles and descents, in our DFT code, 10 runs (174 atoms): 435 to 3,325 s each on 4 vCPUs (AMD EPYC, AMD EPYC 9755).", "r²SCAN saddle search and single point, in our DFT code (174 atoms): 313 s on 8 vCPUs (Intel Xeon).", "single points in HSE06, DD-PBE0, HISS, with the search for lower states, in our DFT code, 2 runs (174 atoms): 40 to 41 s each on one H100.", "HSE06 saddle search and single point, in our DFT code (174 atoms): 28 s on one H100.", "r²SCAN relaxation and single point, in our DFT code (174 atoms): 276 s on 8 vCPUs (AMD EPYC 9755).", "HSE06 relaxation and single point, in our DFT code (174 atoms): 45 s on one H100.", "the whole cell's rough r²SCAN force constants, by finite differences, in our DFT code (174 atoms): 187 s on one H100.", "the whole cell's rough r²SCAN force constants, by finite differences, in our DFT code (174 atoms): 13,160 s on 4 vCPUs (Intel Xeon)."]}